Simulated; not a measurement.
{"title": "Ordered monolayers of R–SH (R = 11-aminoundecyl) on bare monoclinic ZrO₂(-111)", "method": "Plane-wave PAW DFT in VASP 6.6.1, at 0 K with no vibrations. rev-vdW-DF2 relaxed the structures, and r²SCAN+rVV10, optB88-vdW and BEEF-vdW are single points on those. The three vdW-DFs use VASP's recommended PAW datasets at 500 eV, and r²SCAN+rVV10 harder ones at 600 eV. The single points have real-space projectors, a dipole correction and on a metal a finer mesh of k-points than the relaxations. Smearing is Gaussian, of 0.15 eV on a metal and otherwise 0.03, and energies are extrapolated to none. At each density, rigid molecules with extended chains were packed from random starts, the learned potential PET-MAD-S with D3 relaxed and varied the best of those, and DFT relaxed the lowest few. The free molecule is the lowest of up to four conformers, with its chain extended. A second search on the potential began from the lowest arrangements of the heads and their protons that it had found with ethyl tails.", "known_errors": "This kind of calculation missed our marks against measured monolayers, each of which was compared at its measured density, or else at the one with the lowest energy per molecule. For 33 layers the change of work function was off by 0.5 to 0.6 eV (69 to 87%, by the functional), mostly too negative, which is about as poor as guessing one value. Only 8 of those were measured from a clean face, and there rev-vdW-DF2 was off by 0.4 eV (56%). The tilts of 22 were off by 23° (109%), mostly too large. The thicknesses of 13 were off by 18%, and the densities of 18 by 19%, both mostly too small. The energies are unchecked. A second, harder search of 55 random layers found a packing over 0.1 eV lower for 3 of them, by up to 0.3 eV (16%). It moved their changes of work function, which depend strongly on the packing, by about 0.14 eV (12%) on average, and by up to 1.6 eV. Finer k-points moved 16 layers' energies by at most 0.02 eV (0.3% on average). The layer is a perfect crystal with at most three molecules in its cell, on a flat face. So small a cell can space the heads unevenly, which overstates a layer's crowding. A real layer has disordered chains, domains and pinholes, and may rebuild the face, as thiolates do on Cu, Ag and Au by binding adatoms. The search started from the stated form of the head, with acidic protons free to move, so another form may be lower. No barrier to forming the layer, or to its falling apart, was calculated. The energies leave out the entropy that a gas loses on binding, and any solvent, so they don't by themselves say which density forms. ", "face": {"name": "bare monoclinic ZrO₂(-111)", "made": "The slab was cut from the bulk crystal, with 3 trilayers, of which the lowest is held. Its back is bare and relaxed. It keeps the lattice constants of r²SCAN+rVV10, and was relaxed again in each layer's own cell."}, "molecule": {"formula": "C₁₁H₂₅NS", "smiles": "SCCCCCCCCCCCN", "R": "11-aminoundecyl"}, "equation": "R–SH → RS* + H*", "notation": "* marks what is on the face, and a negative energy is downhill from the clean face and the gas. The H* is on one of the face's anions. A tilt is from the face's normal, and the thickness runs from the clean face's highest atom to each molecule's highest, both other than H, and is averaged over the cell's molecules. The change of work function is that of the vacuum level over the face, against that under the slab. It leaves out band bending.", "layers": [{"molecules_per_nm²": 4.51, "area_per_molecule_Å²": 22.2, "molecules_in_the_cell": 2, "k_points": "3×3", "energy_of_the_equation_per_molecule_eV": {"rev-vdW-DF2": -2.06, "r²SCAN+rVV10": -2.22, "optB88-vdW": -2.52, "BEEF-vdW": -1.3}, "energy_per_area_in_rev-vdW-DF2_eV_per_nm²": -9.3, "change_of_work_function_eV": {"rev-vdW-DF2": -0.31, "r²SCAN+rVV10": -0.27, "optB88-vdW": -0.29, "BEEF-vdW": -0.25}, "tilt_of_each_tail_degrees": [42, 42], "thickness_Å": 13.0, "gauche_bonds_within_the_cell's_tails": 0, "each_molecule's_bonds_to_the_face_Å": ["S–Zr 2.95", "S–Zr 2.60"], "packings_relaxed_with_the_potential": 464, "DFT's_other_packings_above_it_eV_per_molecule": [0.04, 0.17], "notes_on_the_results": {"doubts": ["Protons moved as it relaxed. In each cell the molecules have given 1 to the face, where by the equation they give 2. The values are of the relaxed structure."]}}, {"molecules_per_nm²": 2.25, "area_per_molecule_Å²": 44.3, "molecules_in_the_cell": 1, "k_points": "3×3", "energy_of_the_equation_per_molecule_eV": {"rev-vdW-DF2": -2.39, "r²SCAN+rVV10": -2.61, "optB88-vdW": -2.82, "BEEF-vdW": -1.77}, "energy_per_area_in_rev-vdW-DF2_eV_per_nm²": -5.4, "change_of_work_function_eV": {"rev-vdW-DF2": -1.39, "r²SCAN+rVV10": -1.36, "optB88-vdW": -1.38, "BEEF-vdW": -1.3}, "tilt_of_each_tail_degrees": [67], "thickness_Å": 7.0, "gauche_bonds_within_the_cell's_tails": 0, "each_molecule's_bonds_to_the_face_Å": ["S–Zr 2.64, S–Zr 2.86"], "packings_relaxed_with_the_potential": 219, "DFT's_other_packings_above_it_eV_per_molecule": [0.12, 0.24]}], "between_the_densities": {"molecules_per_nm²_with_the_lowest_energy_per_molecule": {"rev-vdW-DF2": 2.25, "r²SCAN+rVV10": 2.25, "optB88-vdW": 2.25, "BEEF-vdW": 2.25}, "one_density_is_within_0.05_eV_of_the_lowest_in_every_method": true, "energy_of_each_added_molecule_eV": {"from 2.25 to 4.51 per nm²": {"rev-vdW-DF2": -1.7, "r²SCAN+rVV10": -1.8, "optB88-vdW": -2.2, "BEEF-vdW": -0.8}}, "note": "An added molecule's energy is a small difference between two layers, which magnifies their errors several times."}, "structure_of_one_layer": {"molecules_per_nm²": 4.51, "cell_Å": [[6.32, 3.705, 0.0], [-5.65, 3.705, 0.0], [0.0, 0.0, 42.0]], "atoms_Å": ["O -3.97 3.23 1.00 held", "O 5.03 4.15 1.45 held", "O -1.21 4.24 1.54 held", "Zr -2.44 2.35 1.90 held", "O 2.58 4.36 1.93 held", "Zr 3.83 2.60 2.15 held", "Zr 0.66 3.83 2.43 held", "O 1.80 2.03 2.14 held", "Zr 0.59 0.35 2.43 held", "O 0.23 5.85 2.95 held", "O -0.56 2.26 3.15 held", "O -3.38 3.10 3.50 held", "O 3.76 2.94 4.15", "O 1.04 3.90 4.52", "O 0.25 0.31 4.75", "Zr -0.10 5.77 5.06", "O -1.39 4.17 5.28", "Zr -0.27 2.30 5.34", "Zr -3.37 3.56 5.52", "O -2.23 1.72 5.57", "Zr 2.79 3.86 5.78", "O 1.80 1.86 6.11", "O 1.65 5.69 6.30", "O 4.58 3.00 6.65", "O -0.26 2.67 7.40", "O -3.04 3.61 7.72", "O 2.45 3.73 7.89", "Zr 1.49 1.75 8.28", "O 0.27 0.13 8.74", "Zr 2.06 5.70 8.55", "Zr 4.54 3.28 8.63", "O 0.04 5.15 8.70", "Zr -1.27 3.58 8.99", "O -2.23 1.58 9.20", "O -2.36 5.47 9.36", "O 0.47 2.67 9.95", "S -1.76 3.73 11.89", "C -2.98 5.04 12.36", "C -3.14 5.20 13.88", "C -4.02 6.40 14.26", "C -4.15 6.59 15.78", "C -4.94 7.84 16.19", "C -5.05 8.02 17.71", "C -5.80 9.29 18.13", "C -5.91 9.48 19.65", "C -6.65 10.76 20.04", "C -6.72 11.00 21.55", "C -7.43 12.32 21.92", "N -7.27 12.77 23.30", "H -3.93 4.81 11.86", "H -2.61 5.97 11.91", "H -3.56 4.27 14.30", "H -2.14 5.31 14.34", "H -3.60 7.32 13.81", "H -5.03 6.29 13.81", "H -4.62 5.70 16.22", "H -3.14 6.64 16.23", "H -4.45 8.74 15.76", "H -5.95 7.80 15.75", "H -4.04 8.04 18.16", "H -5.56 7.14 18.15", "H -6.82 9.28 17.69", "H -5.30 10.17 17.69", "H -6.42 8.60 20.09", "H -4.90 9.49 20.09", "H -7.68 10.73 19.62", "H -6.16 11.62 19.56", "H -5.70 11.04 21.97", "H -7.23 10.15 22.05", "H -8.50 12.24 21.69", "H -7.03 13.12 21.27", "H -7.65 12.07 23.95", "H -6.27 12.86 23.50", "S 1.91 5.32 11.12", "C 0.48 6.33 11.62", "C 0.35 6.45 13.13", "C -0.52 7.63 13.51", "C -0.64 7.83 15.01", "C -1.43 9.08 15.38", "C -1.54 9.29 16.88", "C -2.29 10.56 17.26", "C -2.41 10.76 18.77", "C -3.15 12.04 19.16", "C -3.26 12.23 20.67", "C -3.98 13.53 21.04", "N -4.19 13.64 22.49", "H -0.44 5.88 11.19", "H 0.61 7.33 11.18", "H -0.04 5.50 13.55", "H 1.36 6.58 13.57", "H -0.10 8.55 13.05", "H -1.53 7.53 13.06", "H -1.11 6.94 15.47", "H 0.38 7.89 15.45", "H -0.94 9.96 14.91", "H -2.44 9.03 14.93", "H -0.53 9.32 17.33", "H -2.04 8.42 17.34", "H -3.31 10.54 16.81", "H -1.79 11.44 16.81", "H -2.91 9.88 19.22", "H -1.39 10.78 19.21", "H -4.16 12.02 18.72", "H -2.64 12.91 18.71", "H -2.25 12.24 21.12", "H -3.79 11.38 21.13", "H -4.97 13.54 20.55", "H -3.41 14.38 20.61", "H -3.30 13.50 22.99", "H -4.52 14.58 22.74", "H -2.71 2.71 11.78", "H 0.97 3.34 10.49"]}, "run_times": ["rev-vdW-DF2 relaxation of a molecule in VASP, with the learned potential PET-MAD-S choosing the steps, 3 runs (38 atoms): 354 to 620 s each on 32 vCPUs (AMD EPYC, Intel Xeon).", "single points of a molecule in VASP, in rev-vdW-DF2, optB88-vdW, BEEF-vdW (38 atoms): 423 s on 32 vCPUs (AMD EPYC).", "single points of a molecule in VASP, in r²SCAN+rVV10 (38 atoms): 360 s on 32 vCPUs (AMD EPYC).", "search over packings with the learned potential PET-MAD-S and D3, 6 runs (54 to 112 atoms): 381 to 1,244 s each on 32 vCPUs (AMD EPYC).", "rev-vdW-DF2 relaxation in VASP, with the learned potential PET-MAD-S choosing the steps, 6 runs (74 to 112 atoms): 462 to 983 s each on 32 vCPUs (AMD EPYC, Intel Xeon).", "rev-vdW-DF2 relaxation in VASP, with the learned potential PET-MAD-S choosing the steps, 3 runs (36 atoms): 517 to 763 s each on 16 vCPUs (AMD EPYC, Intel Xeon).", "single points in VASP, in rev-vdW-DF2, optB88-vdW, BEEF-vdW, 2 runs (74 to 112 atoms): 536 to 851 s each on 32 vCPUs (AMD EPYC).", "single points in VASP, in r²SCAN+rVV10, 3 runs (36 to 112 atoms): 869 to 1,142 s each on 32 vCPUs (AMD EPYC).", "single points in VASP, in rev-vdW-DF2, with spin, 2 runs (74 to 112 atoms): 385 to 815 s each on 32 vCPUs (AMD EPYC, Intel Xeon).", "single points in VASP, in rev-vdW-DF2, optB88-vdW, BEEF-vdW (36 atoms): 1,138 s on 16 vCPUs (AMD EPYC).", "search over packings with the learned potential PET-MAD-S and D3, 6 runs (45 to 74 atoms): 152 to 408 s each on 16 vCPUs (AMD EPYC, Intel Xeon)."]}